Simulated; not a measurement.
{"material": "I4₁22 CdAs₂(100) on P4/nmm AgLaOS(001)", "family": "junctions of semiconductors and insulators", "design": {"substrate": "AgLaOS", "film": "CdAs2", "fit": 1}, "method": "One abrupt interface between two stoichiometric slabs in vacuum, at 0 K, with the film strained to the substrate. Indices are on the axes of each space group's standard setting. Each crystal was relaxed beforehand in r²SCAN+rVV10 in VASP. The learned potential PET-MAD ranked its faces and endings, and with D3 chose the arrangement, and but for magnetic metals and some other magnets set the film's thinning and inner displacements and each slab's far face, which DFT holds as they are. r²SCAN+rVV10 in our DFT code (PAW, 480 eV, dipole correction) relaxed up to 6 Å on each side of the interface, and the same atoms of each slab alone, for up to three pairs of endings. The values are those of the pair with the highest work of separation less the cost of its two cuts, which is the potential's less what the bare slabs gain in DFT. Band edges are those of the unstrained bulk crystals in HSE06, plus any spin–orbit shift from r²SCAN in VASP, lined up by the atoms' potentials in each slab's middle, and followed to the interface along any field there.", "check_against_measurements": {"summary": "The valence offsets were compared with published measurements on 103 pairs, whatever face was measured, and the conduction offsets on 40, many of them derived from measured gaps. They were 0.91 and 0.93 eV off (root mean square). Half of the valence offsets were within 0.38 eV, but 19 missed by over 1 eV, and the worst by 3.9 eV. Sorted afterwards, those with a face that is said to be made neutral by a partly filled plane, or with a warning of a field, did no better than predicting no change, and those with a gap of over 6 eV were about 1.2 eV off. The work and the dipole are unchecked. About a fifth of the library was added after this comparison: most of its magnets, ordered alloys and semimetals, every crystal of over 24 atoms, and those with Pr, Nd or a noble gas.", "properties": {"valence offset": {"bar": "missed, with a mean error in a change of 0.92 eV, against a bar of 0.35 and 1.76 for predicting no change", "least_change_taken_as_resolved": "0.95 eV"}, "conduction offset": {"bar": "missed, with a mean error in a change of 0.70 eV, against a bar of 0.35 and 1.42 for predicting no change", "least_change_taken_as_resolved": "0.95 eV"}}}, "known_limit": "Our DFT code often warns that a k-mesh, which is shifted off Γ, lacks the crystal's symmetry. For 107 bulk crystals with that warning, the HSE06 gaps were within 0.1 eV of VASP's. Its effect on the slabs is untested.", "warnings": ["Nothing tests how far the two crystals would react in time, or whether this interface could be grown. Other faces, endings or oxygen contents can give very different values."], "caution": "Some of these results are doubtful; see the notes after them.", "substrate": {"formula": "AgLaOS", "space_group": "P4/nmm", "lattice_lengths_A": [4.052, 4.052, 9.009], "face": "(001)", "cells_in_the_ending": 1, "outer_planes_before_relaxing": "Ag, S at 1.7 Å (the cut goes through a plane of Ag₂, and leaves it partly filled, with Ag)", "on_the_relaxed_bare_face": "each element's outermost atom lies at a depth of 0.0 Å for S, 1.1 Å for Ag, 4.1 Å for La and 5.4 Å for O", "hse06_gap_eV": 2.39, "r2scan_rvv10_gap_without_spin_orbit_coupling_eV": 1.77, "spin_orbit_coupling_included": true, "bare_ionisation_energy_eV": 5.82, "bare_electron_affinity_eV": 3.43}, "film": {"formula": "CdAs2", "space_group": "I4_122", "lattice_lengths_A": [7.997, 7.997, 4.701], "face": "(100)", "cells_in_the_ending": 1, "outer_planes_before_relaxing": "Cd, As at 0.5 Å, As₂ at 2.0 Å (the cut goes through a plane of Cd₂, and leaves it partly filled, with Cd)", "on_the_relaxed_bare_face": "each element's outermost atom lies at a depth of 0.0 Å for Cd and 0.3 Å for As", "note": "The lattice lengths are the unstrained crystal's, and the bare levels the strained film's.", "hse06_gap_eV": 0.91, "r2scan_rvv10_gap_without_spin_orbit_coupling_eV": 0.6, "spin_orbit_coupling_included": true, "bare_ionisation_energy_eV": 4.86, "bare_electron_affinity_eV": 3.95}, "fit": "3 cells of CdAs₂(100) on 7 of AgLaOS(001), with [01-1] along [120], in 114.9 Å² and 220 atoms; the film is strained by +4.5% and −2.5% in the plane and −1.1% along its normal", "values": {"valence_offset_eV": -0.0, "conduction_offset_eV": -1.49, "work_of_separation_J_per_m2": 0.96, "shortest_distance_across_A": 2.45, "interface_dipole_eV": -0.97, "alignment": "between types I and II, as the two valence edges are nearly level"}, "standard_errors": {}, "definitions": {"valence_offset_eV": "The film's valence edge less the substrate's.", "conduction_offset_eV": "The film's conduction edge less the substrate's.", "work_of_separation_J_per_m2": "The energy to part the interface into two relaxed slabs, with the film still strained.", "shortest_distance_across_A": "The shortest distance between an atom of the substrate and one of the film.", "interface_dipole_eV": "How far joining raises the film's levels against the substrate's, from where a common vacuum level puts them."}, "search": ["the learned potential PET-MAD, with D3's dispersion, relaxed 32 placings, and has a work of separation of 1.08 J/m² for this one", "AgLaOS ends, before relaxing and in one cell of its face, in Ag, S at 1.7 Å (the cut goes through a plane of Ag₂, and leaves it partly filled, with Ag)", "CdAs₂ ends, before relaxing and in one cell of its face, in Cd, As at 0.5 Å, As₂ at 2.0 Å (the cut goes through a plane of Cd₂, and leaves it partly filled, with Cd)", "CdAs₂ is chiral, and the search may have laid it in either hand"], "other_endings": [], "bonding": "shortest distance across 2.45 Å (As–Ag, the film's atom first); contacts within 1.17 times their covalent radii and 0.7 Å of both atoms' shortest: As–Ag 7.8 per nm² at 2.45–3.03 Å, Cd–S 1.7 per nm² at 2.46–2.47 Å, Cd–Ag 3.5 per nm² at 2.76–2.94 Å", "structure": {"cell_A": [[4.052, 8.104, 0.0], [-12.156, 4.052, 0.0], [0.0, 0.0, 56.0]], "symbols": "Ag S La O O La S Ag Ag S La O O La S Ag Ag S La O O La S Ag Ag S La O O La S Ag Ag S La O O La S Ag Ag S La O O La S Ag Ag S La O O La S Ag Ag S La O O La S Ag Ag S La O O La S Ag Ag S La O O La S Ag Ag S La O O La S Ag Ag S La O O La S Ag Ag S La O O La S Ag Ag S La O O La S Ag Cd As As As As Cd Cd As As As As Cd Cd As As As As Cd Cd As As As As Cd Cd As As As As Cd Cd As As As As Cd Cd As As As As Cd Cd As As As As Cd Cd As As As As Cd Cd As As As As Cd Cd As As As As Cd Cd As As As As Cd Cd As As As As Cd Cd As As As As Cd Cd As As As As Cd Cd As As As As Cd Cd As As As As Cd Cd As As As As Cd", "substrate_atoms": 112, "positions_from_the_learned_potential_A": [[-8.1, 4.05, 7.23], [-8.11, 6.07, 8.44], [-6.08, 4.05, 10.09], [-8.11, 4.05, 11.28], [-6.08, 6.08, 11.3], [-8.1, 6.08, 12.53], [-6.08, 4.05, 14.07], [-8.1, 4.05, 15.81], [-6.08, 6.08, 15.81], [-8.1, 6.08, 17.54], [-6.08, 4.05, 19.08], [-8.08, 4.05, 20.29], [-6.07, 6.06, 20.32], [-8.12, 6.09, 21.52], [-6.23, 3.86, 23.54], [-6.81, 6.21, 24.64], [-8.1, 8.1, 7.23], [-8.11, 10.12, 8.44], [-6.08, 8.1, 10.09], [-8.11, 8.1, 11.28], [-6.08, 10.13, 11.3], [-8.1, 10.13, 12.53], [-6.08, 8.1, 14.07], [-8.1, 8.1, 15.81], [-6.08, 10.13, 15.81], [-8.1, 10.13, 17.54], [-6.08, 8.1, 19.08], [-8.12, 8.1, 20.26], [-6.08, 10.13, 20.28], [-8.1, 10.11, 21.54], [-6.12, 8.03, 22.93], [-6.02, 9.98, 24.37], [-4.05, 4.05, 7.23], [-4.06, 6.07, 8.44], [-2.03, 4.05, 10.09], [-4.05, 4.05, 11.28], [-2.03, 6.08, 11.3], [-4.05, 6.08, 12.53], [-2.03, 4.05, 14.07], [-4.05, 4.05, 15.81], [-2.03, 6.08, 15.81], [-4.05, 6.08, 17.54], [-2.03, 4.05, 19.08], [-4.07, 4.05, 20.31], [-2.02, 6.1, 20.27], [-4.02, 6.11, 21.56], [-2.01, 4.29, 22.99], [-2.38, 6.02, 24.82], [-4.05, 8.1, 7.23], [-4.06, 10.12, 8.44], [-2.03, 8.1, 10.09], [-4.05, 8.1, 11.28], [-2.03, 10.13, 11.3], [-4.05, 10.13, 12.53], [-2.03, 8.1, 14.07], [-4.05, 8.1, 15.81], [-2.03, 10.13, 15.81], [-4.05, 10.13, 17.54], [-2.03, 8.1, 19.08], [-4.04, 8.1, 20.27], [-6.08, 2.04, 20.33], [-4.06, 10.11, 21.53], [-2.08, 8.13, 23.2], [-3.08, 9.75, 24.89], [-8.1, 12.15, 7.23], [-0.01, 2.02, 8.44], [-10.13, 4.05, 10.09], [4.05, 8.1, 11.28], [-10.13, 6.08, 11.3], [-0.0, 2.03, 12.53], [-10.13, 4.05, 14.07], [0.0, 0.0, 15.81], [-10.13, 6.08, 15.81], [-0.0, 2.03, 17.54], [-10.13, 4.05, 19.08], [-12.15, 4.05, 20.27], [-10.12, 6.09, 20.26], [0.05, 2.02, 21.48], [-10.08, 4.05, 22.96], [-9.81, 5.82, 24.64], [0.0, 4.05, 7.23], [-0.01, 6.07, 8.44], [2.02, 4.05, 10.09], [-0.0, 4.05, 11.28], [2.03, 6.08, 11.3], [0.0, 6.08, 12.53], [2.03, 4.05, 14.07], [-0.0, 4.05, 15.81], [2.03, 6.08, 15.81], [0.0, 6.08, 17.54], [2.03, 4.05, 19.08], [0.02, 4.06, 20.29], [2.02, 6.08, 20.32], [-0.02, 6.08, 21.58], [-10.05, 8.08, 23.2], [-8.67, 8.3, 25.22], [0.0, 8.1, 7.23], [-4.06, 2.02, 8.44], [2.02, 8.1, 10.09], [-0.0, 8.1, 11.28], [-2.03, 2.03, 11.3], [-4.05, 2.03, 12.53], [2.03, 8.1, 14.07], [-0.0, 8.1, 15.81], [-2.03, 2.03, 15.81], [-4.05, 2.03, 17.54], [2.03, 8.1, 19.08], [-0.01, 8.11, 20.3], [-2.02, 2.02, 20.31], [-4.08, 2.02, 21.53], [1.96, 7.99, 23.04], [-1.78, 2.09, 23.98], [-1.64, 6.67, 48.75], [1.38, 5.16, 48.77], [-8.81, 8.84, 47.36], [-0.47, 5.05, 47.14], [0.09, 7.03, 45.78], [2.78, 6.41, 45.34], [0.22, 3.4, 45.04], [-0.63, 0.85, 44.74], [-10.85, 4.7, 43.28], [-7.97, 9.16, 43.28], [-7.39, 10.98, 41.75], [-2.01, 6.4, 41.27], [2.1, 7.46, 41.27], [1.39, 4.91, 40.81], [-8.83, 8.75, 39.33], [-0.54, 5.11, 39.32], [0.04, 6.93, 37.8], [2.72, 6.4, 37.31], [0.08, 3.41, 37.31], [-0.64, 0.85, 36.85], [-10.85, 4.7, 35.37], [-7.97, 9.16, 35.37], [-7.39, 10.98, 33.85], [-2.01, 6.4, 33.36], [2.1, 7.46, 33.36], [1.39, 4.91, 32.9], [-8.83, 8.75, 31.42], [-0.54, 5.11, 31.41], [0.04, 6.94, 29.92], [2.74, 6.5, 29.52], [0.08, 3.55, 29.25], [-0.59, 0.94, 28.99], [-10.84, 4.76, 27.4], [-8.07, 9.23, 27.58], [-7.56, 11.0, 26.07], [2.18, 7.72, 25.49], [-4.34, 10.72, 48.75], [-1.32, 9.21, 48.77], [0.65, 8.84, 47.36], [-3.18, 9.1, 47.14], [-6.67, 2.98, 45.78], [-3.97, 2.36, 45.34], [-2.49, 7.45, 45.04], [-3.34, 4.9, 44.74], [-1.4, 4.7, 43.28], [-2.57, 1.06, 43.28], [-1.98, 2.88, 41.75], [-4.71, 10.45, 41.27], [-4.65, 3.41, 41.27], [-1.31, 8.96, 40.81], [0.63, 8.75, 39.33], [-3.24, 9.16, 39.32], [-6.71, 2.88, 37.8], [-4.03, 2.35, 37.31], [-2.63, 7.46, 37.31], [-3.34, 4.91, 36.85], [-1.4, 4.7, 35.37], [-2.57, 1.06, 35.37], [-1.98, 2.88, 33.85], [-4.71, 10.45, 33.36], [-4.65, 3.41, 33.36], [-1.31, 8.96, 32.9], [0.63, 8.75, 31.42], [-3.24, 9.16, 31.41], [-6.74, 2.89, 29.91], [-4.05, 2.48, 29.56], [-2.59, 7.59, 29.27], [-3.23, 4.97, 29.02], [-1.45, 4.79, 27.33], [-2.68, 0.94, 27.72], [-2.31, 2.82, 26.27], [-4.64, 3.55, 25.39], [1.07, 2.62, 48.75], [-8.08, 5.16, 48.77], [-6.1, 4.79, 47.36], [-9.93, 5.05, 47.14], [-9.37, 7.03, 45.78], [-6.68, 6.41, 45.34], [-9.24, 3.4, 45.04], [-6.04, 8.96, 44.74], [-4.1, 8.75, 43.28], [-5.27, 5.11, 43.28], [-4.68, 6.93, 41.75], [0.69, 2.35, 41.27], [-7.35, 7.46, 41.27], [-8.07, 4.91, 40.81], [-6.13, 4.7, 39.33], [-10.0, 5.11, 39.32], [-9.41, 6.93, 37.8], [-6.74, 6.4, 37.31], [-9.38, 3.41, 37.31], [-6.04, 8.96, 36.85], [-4.1, 8.75, 35.37], [-5.27, 5.11, 35.37], [-4.68, 6.93, 33.85], [0.69, 2.35, 33.36], [-7.35, 7.46, 33.36], [-8.07, 4.91, 32.9], [-6.13, 4.7, 31.42], [-10.0, 5.11, 31.41], [-9.41, 6.93, 29.9], [-6.61, 6.53, 29.51], [-9.39, 3.44, 29.31], [-5.91, 8.99, 28.69], [-3.99, 8.69, 27.16], [-5.23, 5.08, 27.61], [-4.59, 6.69, 25.95], [-8.27, 6.04, 26.96]], "relaxed_positions_A": [[-8.1, 4.05, 7.23], [-8.11, 6.07, 8.44], [-6.08, 4.05, 10.09], [-8.11, 4.05, 11.28], [-6.08, 6.08, 11.3], [-8.1, 6.08, 12.53], [-6.08, 4.05, 14.07], [-8.1, 4.05, 15.81], [-6.08, 6.08, 15.81], [-8.1, 6.08, 17.54], [-6.08, 4.05, 19.08], [-8.09, 4.04, 20.3], [-6.08, 6.06, 20.33], [-8.13, 6.08, 21.53], [-6.26, 3.88, 23.56], [-6.79, 6.24, 24.64], [-8.1, 8.1, 7.23], [-8.11, 10.12, 8.44], [-6.08, 8.1, 10.09], [-8.11, 8.1, 11.28], [-6.08, 10.13, 11.3], [-8.1, 10.13, 12.53], [-6.08, 8.1, 14.07], [-8.1, 8.1, 15.81], [-6.08, 10.13, 15.81], [-8.1, 10.13, 17.54], [-6.08, 8.1, 19.08], [-8.12, 8.1, 20.28], [-6.08, 10.12, 20.29], [-8.1, 10.11, 21.56], [-6.11, 8.03, 22.96], [-5.85, 9.97, 24.42], [-4.05, 4.05, 7.23], [-4.06, 6.07, 8.44], [-2.03, 4.05, 10.09], [-4.05, 4.05, 11.28], [-2.03, 6.08, 11.3], [-4.05, 6.08, 12.53], [-2.03, 4.05, 14.07], [-4.05, 4.05, 15.81], [-2.03, 6.08, 15.81], [-4.05, 6.08, 17.54], [-2.03, 4.05, 19.08], [-4.07, 4.05, 20.32], [-2.02, 6.09, 20.29], [-4.04, 6.11, 21.56], [-2.1, 4.29, 23.05], [-2.37, 6.06, 24.9], [-4.05, 8.1, 7.23], [-4.06, 10.12, 8.44], [-2.03, 8.1, 10.09], [-4.05, 8.1, 11.28], [-2.03, 10.13, 11.3], [-4.05, 10.13, 12.53], [-2.03, 8.1, 14.07], [-4.05, 8.1, 15.81], [-2.03, 10.13, 15.81], [-4.05, 10.13, 17.54], [-2.03, 8.1, 19.08], [-4.04, 8.1, 20.28], [-6.08, 2.03, 20.34], [-4.06, 10.11, 21.54], [-2.05, 8.1, 23.29], [-2.98, 9.79, 24.92], [-8.1, 12.15, 7.23], [-0.01, 2.02, 8.44], [-10.13, 4.05, 10.09], [4.05, 8.1, 11.28], [-10.13, 6.08, 11.3], [0.0, 2.03, 12.53], [-10.13, 4.05, 14.07], [0.0, 0.0, 15.81], [-10.13, 6.08, 15.81], [0.0, 2.03, 17.54], [-10.13, 4.05, 19.08], [-12.16, 4.05, 20.28], [-10.12, 6.08, 20.27], [0.06, 2.01, 21.49], [-10.07, 4.07, 23.03], [-10.15, 5.83, 24.81], [0.0, 4.05, 7.23], [-0.01, 6.07, 8.44], [2.02, 4.05, 10.09], [-0.0, 4.05, 11.28], [2.03, 6.08, 11.3], [0.0, 6.08, 12.53], [2.03, 4.05, 14.07], [0.0, 4.05, 15.81], [2.03, 6.08, 15.81], [0.0, 6.08, 17.54], [2.03, 4.05, 19.08], [0.01, 4.05, 20.32], [2.02, 6.07, 20.35], [-0.03, 6.08, 21.58], [-10.08, 7.99, 23.28], [-8.74, 8.28, 25.27], [0.0, 8.1, 7.23], [-4.06, 2.02, 8.44], [2.02, 8.1, 10.09], [-0.0, 8.1, 11.28], [-2.03, 2.03, 11.3], [-4.05, 2.03, 12.53], [2.03, 8.1, 14.07], [0.0, 8.1, 15.81], [-2.03, 2.03, 15.81], [-4.05, 2.03, 17.54], [2.03, 8.1, 19.08], [-0.01, 8.11, 20.32], [-2.03, 2.02, 20.32], [-4.07, 2.02, 21.54], [1.98, 7.99, 23.06], [-1.7, 2.08, 24.03], [-1.63, 6.67, 48.77], [1.38, 5.16, 48.78], [-8.8, 8.84, 47.37], [-0.47, 5.05, 47.16], [0.09, 7.03, 45.79], [2.79, 6.41, 45.35], [0.22, 3.4, 45.06], [-0.63, 0.85, 44.76], [-10.85, 4.7, 43.29], [-7.97, 9.16, 43.29], [-7.38, 10.98, 41.77], [-2.0, 6.4, 41.28], [2.11, 7.46, 41.28], [1.4, 4.91, 40.82], [-8.82, 8.75, 39.34], [-0.54, 5.11, 39.33], [0.05, 6.93, 37.81], [2.73, 6.4, 37.33], [0.08, 3.41, 37.32], [-0.63, 0.85, 36.87], [-10.85, 4.7, 35.38], [-7.97, 9.16, 35.38], [-7.38, 10.98, 33.86], [-2.0, 6.4, 33.37], [2.11, 7.46, 33.37], [1.4, 4.91, 32.91], [-8.82, 8.75, 31.43], [-0.54, 5.11, 31.43], [0.04, 6.94, 29.9], [2.76, 6.55, 29.58], [0.04, 3.57, 29.26], [-0.55, 0.96, 28.96], [-10.79, 4.76, 27.31], [-8.08, 9.24, 27.62], [-7.51, 10.94, 26.04], [2.2, 7.68, 25.49], [-4.33, 10.72, 48.77], [-1.32, 9.21, 48.78], [0.66, 8.84, 47.37], [-3.17, 9.1, 47.16], [-6.66, 2.98, 45.79], [-3.97, 2.36, 45.35], [-2.48, 7.45, 45.06], [-3.33, 4.91, 44.76], [-1.39, 4.7, 43.29], [-2.56, 1.06, 43.29], [-1.98, 2.88, 41.77], [-4.7, 10.45, 41.28], [-4.65, 3.41, 41.28], [-1.31, 8.96, 40.82], [0.63, 8.75, 39.34], [-3.24, 9.16, 39.33], [-6.7, 2.88, 37.81], [-4.03, 2.35, 37.33], [-2.62, 7.46, 37.32], [-3.33, 4.91, 36.87], [-1.39, 4.7, 35.38], [-2.56, 1.06, 35.38], [-1.98, 2.88, 33.86], [-4.7, 10.45, 33.37], [-4.65, 3.41, 33.37], [-1.31, 8.96, 32.91], [0.63, 8.75, 31.43], [-3.24, 9.16, 31.43], [-6.71, 2.89, 29.9], [-3.99, 2.48, 29.6], [-2.64, 7.59, 29.28], [-3.27, 4.98, 29.05], [-1.5, 4.84, 27.35], [-2.65, 0.95, 27.72], [-2.29, 2.83, 26.28], [-4.57, 3.62, 25.32], [1.07, 2.62, 48.77], [-8.07, 5.16, 48.78], [-6.1, 4.79, 47.37], [-9.92, 5.05, 47.16], [-9.36, 7.03, 45.79], [-6.67, 6.41, 45.35], [-9.23, 3.4, 45.06], [-6.03, 8.96, 44.76], [-4.09, 8.75, 43.29], [-5.26, 5.11, 43.29], [-4.68, 6.93, 41.77], [0.7, 2.35, 41.28], [-7.35, 7.46, 41.28], [-8.06, 4.91, 40.82], [-6.12, 4.7, 39.34], [-9.99, 5.11, 39.33], [-9.41, 6.93, 37.81], [-6.73, 6.4, 37.33], [-9.37, 3.41, 37.32], [-6.03, 8.96, 36.87], [-4.09, 8.75, 35.38], [-5.26, 5.11, 35.38], [-4.68, 6.93, 33.86], [0.7, 2.35, 33.37], [-7.35, 7.46, 33.37], [-8.06, 4.91, 32.91], [-6.12, 4.7, 31.43], [-9.99, 5.11, 31.43], [-9.42, 6.94, 29.89], [-6.55, 6.57, 29.6], [-9.35, 3.49, 29.29], [-5.92, 9.01, 28.77], [-4.03, 8.77, 27.17], [-5.33, 5.1, 27.63], [-4.63, 6.76, 25.99], [-8.2, 6.11, 27.0]], "largest_force_eV_per_A": 0.043}, "notes_on_the_results": {"warnings": ["The slab of AgLaOS carries a field, by which its levels are put 0.17 eV higher at the interface than in its middle. The values are less sure for that.", "AgLaOS's bare levels, and so the dipole, are those of its partly filled plane, and may be far from a real surface's. So may the line-up, where the crystals hardly bond.", "CdAs₂'s bare levels, and so the dipole, are those of its partly filled plane, and may be far from a real surface's. So may the line-up, where the crystals hardly bond.", "The joined cell has next to no gap in r²SCAN, so the offsets depend on how the states there are filled.", "The joined cell has rearranged, moving an atom of Ag in AgLaOS by 2.4 Å and an atom of Cd in CdAs₂ by 2.2 Å, and another search could end elsewhere.", "The crystals have begun to react or mix, and the values include that. These atoms have lost at least half of their shortest bonds to their own crystal, and are bonded to the other: 1 Ag of AgLaOS (from S to As).", "Alone, the slab of AgLaOS has rearranged, moving an atom of Ag by 3.4 Å. Its bare levels are that slab's, and the work is measured against it.", "Alone, the slab of CdAs₂ has rearranged, moving an atom of Cd by 2.6 Å. Its bare levels are that slab's, and the work is measured against it."]}, "run_times": ["structure search with the learned potential PET-MAD and D3 (220 atoms): 581 s on 16 vCPUs (AMD EPYC).", "r²SCAN+rVV10 potentials and edges of a bulk crystal in our DFT code, 2 runs (6 to 8 atoms): 7 to 13 s each on 16 vCPUs (AMD EPYC, Intel Xeon).", "HSE06 band edges of a bulk crystal in our DFT code, 2 runs (6 to 8 atoms): 17 to 24 s each on 16 vCPUs (AMD EPYC, Intel Xeon).", "r²SCAN+rVV10 relaxation of a slab in our DFT code, 3 runs (108 to 220 atoms): 266 to 2,069 s each on 16 vCPUs (AMD EPYC, Intel Xeon).", "r²SCAN+rVV10 single point of a slab in our DFT code (220 atoms): 323 s on 60 vCPUs (Intel Xeon).", "r²SCAN+rVV10 single point of a slab in our DFT code, 2 runs (108 to 112 atoms): 224 to 240 s each on 16 vCPUs (AMD EPYC, Intel Xeon)."]}